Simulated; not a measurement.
{"series": "Adsorption of APTES on metals with adsorbed O", "what_changes": "the metal, with its usual cover of O", "about": "These values are gathered from the members' own records, and the series may have further members that aren't given here. A pair of members is compared in the methods that have both. The methods disagree on it if two put it in opposite orders, each by more than any stated margin, and it's otherwise too close to tell if one is within that margin. Signs are counted likewise. A percentage is null where the mean size is within the margin. Agreement between methods doesn't show that they're right.", "quantities": [{"quantity": "adsorption energy, in eV", "methods_and_checks": ["Plane-wave PAW DFT, with one adsorbate in a periodic slab's cell. A learned potential proposed the poses, r²SCAN+rVV10 relaxed the best, and the other functionals took its lowest structure, which they relaxed again on metals and left as it was elsewhere, so another form may be lower in them. Each value is for the lowest structure found in which the adsorbate stays whole, counted from the clean slab and the free adsorbate, and is negative for binding. A member that reacted in every start, or in effect in its lowest structure, is missing. Reactions weren't searched for and no barrier was calculated, so a member with no remark on a lower product may be only metastable too. Members can also differ in their cell, as each one's coverage shows, and unlike surfaces in their slab's thickness and in how fully they're ended."], "members": [{"member": "Mo(110), with half a layer of O in threefold hollows (2×1)", "note": "0.6 per nm²; N bonded to the surface's Mo at 2.29 Å; its class is unchecked against measurements", "r²SCAN+rVV10": -2.24, "rev-vdW-DF2": -2.0, "vdW-DF2": -1.73}, {"member": "Ru(0001), with a quarter layer of O in hcp hollows (2×2)", "note": "0.6 per nm²; N bonded to the surface's Ru at 2.25 Å; its class is unchecked against measurements", "r²SCAN+rVV10": -2.89, "rev-vdW-DF2": -2.41, "vdW-DF2": -1.89}, {"member": "W(110), with half a layer of O in threefold hollows (2×1)", "note": "0.6 per nm²; N bonded to the surface's W at 2.27 Å; its class is unchecked against measurements", "r²SCAN+rVV10": -2.24, "rev-vdW-DF2": -1.99, "vdW-DF2": -1.7}], "agreement": {"margin": 0.05, "all methods": {"on_each_member's_sign": {"agree": 3, "disagree": 0}, "on_each_pair's_order": {"agree": 2, "disagree": 0, "too_close_to_tell": 1}}, "rev-vdW-DF2 against r²SCAN+rVV10": {"on_each_member's_sign": {"agree": 3, "disagree": 0}, "on_each_pair's_order": {"agree": 2, "disagree": 0, "too_close_to_tell": 1}, "mean_difference": 0.323, "mean_absolute_difference_as_percent_of_the_mean_size": 13.2, "mean_absolute_difference_in_changes_between_members_as_percent_of_their_mean_size": 36.9}, "vdW-DF2 against r²SCAN+rVV10": {"on_each_member's_sign": {"agree": 3, "disagree": 0}, "on_each_pair's_order": {"agree": 2, "disagree": 0, "too_close_to_tell": 1}, "mean_difference": 0.683, "mean_absolute_difference_as_percent_of_the_mean_size": 27.8, "mean_absolute_difference_in_changes_between_members_as_percent_of_their_mean_size": 75.4}}}]}